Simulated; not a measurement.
{"formula": "Cm(H2PO2)3·H2O", "space_group": "P-1", "property": "orbital make-up of the electronic states", "method": {"name": "r²SCAN+rVV10, with Löwdin's projections of the states", "program": "our DFT code", "known_error": "In our tests on 61 crystals, our DFT code and VASP agreed within 0.05 eV on a centre and 1 point on a share nine times in ten, but another choice of orbitals often changes a share by 10 to 60% of itself, and typically moves a centre by 0.1 eV, or by 0.3 for an early metal's d and 0.7 for a metal's p."}, "notes": ["Our DFT code projects the states on free atoms' orbitals, made orthogonal by Löwdin's method, and our own script averages over energy, so counts and shares are approximate.", "A shell's centre is the mean energy of the middle 80% of its filled states, over all its element's atoms, and its marks are the means around their 10% and 90% points. Its count includes its share of the bonds, so a formally empty shell has one too.", "What a shell has below the lowest energy that is counted, as in the 2s bands of N, O and F, is left out, so its count can be short.", "Energies are from the valence-band top, and states are counted down to −12 eV. A shell may have gaps between its marks, so its centre is a mean and needn't be a level. Weight in a distant band can pull a mark far out, and the centre too.", "In reality the 5f states of Cm are much changed by spin–orbit coupling and by correlation, which are left out, so their figures are only a rough guide.", "The shares of the highest filled and the lowest empty state are means over any states that are degenerate with them. Those within 0.3 eV can differ, since a flatter band nearby can outweigh that state.", "The rest of the states lies in shells that aren't named, such as most elements' outer s, or in no orbital, as between the atoms. Most metals' empty p shells aren't projected on, so their neighbours' counts and shares take in part of that weight.", "The d shell of Cm is wide enough to take in part of the neighbours' states, so its weight in the filled states can be too high.", "The remaining notes are on the crystal's structure and ground state.", "Nearly all the compounds of Cm from which the hull is built are copies of like elements' compounds, so a missing competing phase is likelier than usual.", "The gap in r²SCAN+rVV10 is typically 20 to 30% too narrow, by our tests.", "With spin–orbit coupling a gap in r²SCAN+rVV10 is usually too narrow, so it needn't be nearer the real one than the gap without.", "r²SCAN+rVV10 can choose the wrong magnetic order, or give one to a crystal that really has none."], "caution": "The crystal's structure or ground state is in some doubt; see the notes after the results.", "structure": {"cell": {"a": 7.025, "b": 7.883, "c": 8.62, "alpha": 110.35, "beta": 97.73, "gamma": 106.05}, "sites": [["Cm", "2i", 0.1501, 0.3145, 0.3741], ["H", "2i", 0.0582, 0.3575, 0.8849], ["H", "2i", 0.1694, 0.9934, 0.5435], ["H", "2i", 0.1882, 0.7868, 0.4647], ["H", "2i", 0.2326, 0.1714, 0.9196], ["H", "2i", 0.357, 0.6603, 0.9233], ["H", "2i", 0.3762, 0.8927, 0.8309], ["H", "2i", 0.4564, 0.8608, 0.2568], ["H", "2i", 0.4519, 0.5628, 0.1232], ["P", "2i", 0.0346, 0.1852, 0.9095], ["P", "2i", 0.3566, 0.697, 0.7745], ["P", "2i", 0.468, 0.6987, 0.2872], ["O", "2i", -0.0137, 0.2123, 0.0805], ["O", "2i", 0.1158, 0.9803, 0.2467], ["O", "2i", 0.1351, 0.8679, 0.5503], ["O", "2i", 0.1512, 0.5715, 0.6454], ["O", "2i", 0.2804, 0.6235, 0.3453], ["O", "2i", 0.3223, 0.2466, 0.599], ["O", "2i", 0.4608, 0.3335, 0.2891]], "relaxed_in": "r²SCAN+rVV10", "starting_structure": "a guess, made by putting other elements into another crystal's structure, with its cell estimated from like compounds, by learned potentials and a fit to DFT's volumes"}, "values": {"filled_shells": {"Cm 6d": {"electrons_per_atom": 1.1, "centre_eV": -4.02, "lower_mark_eV": -6.8, "upper_mark_eV": -1.8}, "Cm 5f": {"electrons_per_atom": 7.1, "centre_eV": -0.4, "lower_mark_eV": -1.7, "upper_mark_eV": -0.1}, "H 1s": {"electrons_per_atom": 0.9, "centre_eV": -4.93, "lower_mark_eV": -9.4, "upper_mark_eV": -1.1}, "P 3p": {"electrons_per_atom": 1.9, "centre_eV": -5.56, "lower_mark_eV": -8.2, "upper_mark_eV": -3.9}, "O 2p": {"electrons_per_atom": 5.0, "centre_eV": -3.09, "lower_mark_eV": -6.3, "upper_mark_eV": -1.2}}, "shares_within_0.3_eV_of_the_valence_band_top_percent": {"Cm 5f": 79, "O 2p": 16, "H 1s": 2, "Cm 6d": 1, "the rest": 1}, "shares_within_0.3_eV_of_the_conduction_band_bottom_percent": {"Cm 5f": 95, "P 3p": 1, "O 2p": 1, "H 1s": 1, "Cm 6d": 1, "the rest": 2}, "shares_of_the_highest_filled_state_percent": {"Cm 5f": 72, "O 2p": 22, "H 1s": 4, "Cm 6d": 1, "the rest": 1}, "shares_of_the_lowest_empty_state_percent": {"Cm 5f": 87, "P 3p": 3, "H 1s": 2, "O 2p": 1, "Cm 6d": 1, "the rest": 6}, "other_spins_edge_below_the_valence_band_top_eV": 0.73, "other_spins_edge_above_the_conduction_band_bottom_eV": 0.34, "top_and_bottom_have_opposite_spins": true}, "ground_state": {"method": "r²SCAN+rVV10", "program": "our DFT code", "energy_above_hull_meV_per_atom": 49, "magnetic_order": "ferromagnetic", "kind_of_order_is_decided_in_this_method": false}, "notes_on_the_results": {"notes": ["The remaining notes are on the crystal's structure and ground state.", "The magnetic order is undecided, since the lowest states are too close to rank with confidence.", "The gap depends on the order: in r²SCAN+rVV10 and on the same k-points, another state, with opposed spins and no net moment, has a gap that is 0.12 eV wider."]}, "run_times": {"this_property": ["Our DFT code, r²SCAN+rVV10 single point with density of states (38 atoms, 4×4×4 k-mesh, 504-point k-mesh for the density of states, spin-polarised): 7.3 min on 16 vCPUs (Intel Xeon)."]}}